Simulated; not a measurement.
{"series": "Ordered monolayers: R = butyl; bare AlN(10-10); 2.59 molecules per nm²", "what_changes": "the head", "about": "These values are gathered from the members' own records, and the series may have further members that aren't given here. A pair of members is compared in the methods that have both. The methods disagree on it if two put it in opposite orders, each by more than any stated margin, and it's otherwise too close to tell if one is within that margin. Signs are counted likewise. A percentage is null where the mean size is within the margin. Agreement between methods doesn't show that they're right.", "quantities": [{"quantity": "the energy of the equation, per molecule, in eV", "methods_and_checks": ["Plane-wave PAW DFT in VASP 6.6.1, at 0 K with no vibrations. rev-vdW-DF2 relaxed the structures, and r²SCAN+rVV10, optB88-vdW and BEEF-vdW are single points on those. These calculations missed our marks against measured monolayers, as their changes of work function are off by 69 to 87%, mostly too negative, and their energies are unchecked. A second, harder search of 55 random layers found a packing over 0.1 eV lower for 3 of them, by up to 0.3 eV (16%). It moved their changes of work function, which depend strongly on the packing, by about 0.14 eV (12%) on average, and by up to 1.6 eV."], "members": [{"member": "R–COOH → RCOO* + H*", "rev-vdW-DF2": -4.81, "r²SCAN+rVV10": -5.11, "optB88-vdW": -5.05, "BEEF-vdW": -4.56}, {"member": "R–NH₂ → RNH₂*", "note": "Protons moved as it relaxed. In each cell the molecules have given 2 to the face, where by the equation they give none. The values are of the relaxed structure.", "rev-vdW-DF2": -2.91, "r²SCAN+rVV10": -3.07, "optB88-vdW": -3.08, "BEEF-vdW": -2.54}, {"member": "R–OH → RO* + H*", "rev-vdW-DF2": -3.47, "r²SCAN+rVV10": -3.64, "optB88-vdW": -3.66, "BEEF-vdW": -3.15}, {"member": "R–PO(OH)₂ → RPO₃H* + H*", "note": "Protons moved as it relaxed. In each cell the molecules have given 4 to the face, where by the equation they give 2. The values are of the relaxed structure.", "rev-vdW-DF2": -6.73, "r²SCAN+rVV10": -7.15, "optB88-vdW": -7.04, "BEEF-vdW": -6.32}, {"member": "R–SH → RS* + H*", "rev-vdW-DF2": -3.29, "r²SCAN+rVV10": -3.46, "optB88-vdW": -3.42, "BEEF-vdW": -3.01}, {"member": "R–SO₃H → RSO₃* + H*", "rev-vdW-DF2": -5.18, "r²SCAN+rVV10": -5.53, "optB88-vdW": -5.45, "BEEF-vdW": -4.89}], "agreement": {"margin": 0.1, "all methods": {"on_each_member's_sign": {"agree": 6, "disagree": 0}, "on_each_pair's_order": {"agree": 15, "disagree": 0}}, "r²SCAN+rVV10 against rev-vdW-DF2": {"on_each_member's_sign": {"agree": 6, "disagree": 0}, "on_each_pair's_order": {"agree": 15, "disagree": 0}, "mean_difference": -0.262, "mean_absolute_difference_as_percent_of_the_mean_size": 5.9, "mean_absolute_difference_in_changes_between_members_as_percent_of_their_mean_size": 7.5}, "optB88-vdW against rev-vdW-DF2": {"on_each_member's_sign": {"agree": 6, "disagree": 0}, "on_each_pair's_order": {"agree": 15, "disagree": 0}, "mean_difference": -0.218, "mean_absolute_difference_as_percent_of_the_mean_size": 5.0, "mean_absolute_difference_in_changes_between_members_as_percent_of_their_mean_size": 4.8}, "BEEF-vdW against rev-vdW-DF2": {"on_each_member's_sign": {"agree": 6, "disagree": 0}, "on_each_pair's_order": {"agree": 15, "disagree": 0}, "mean_difference": 0.32, "mean_absolute_difference_as_percent_of_the_mean_size": 7.3, "mean_absolute_difference_in_changes_between_members_as_percent_of_their_mean_size": 4.2}}}, {"quantity": "the change of work function, in eV", "methods_and_checks": ["Plane-wave PAW DFT in VASP 6.6.1, at 0 K with no vibrations. rev-vdW-DF2 relaxed the structures, and r²SCAN+rVV10, optB88-vdW and BEEF-vdW are single points on those. These calculations missed our marks against measured monolayers, as their changes of work function are off by 69 to 87%, mostly too negative, and their energies are unchecked. A second, harder search of 55 random layers found a packing over 0.1 eV lower for 3 of them, by up to 0.3 eV (16%). It moved their changes of work function, which depend strongly on the packing, by about 0.14 eV (12%) on average, and by up to 1.6 eV."], "members": [{"member": "R–COOH → RCOO* + H*", "rev-vdW-DF2": -1.61, "r²SCAN+rVV10": -1.63, "optB88-vdW": -1.61, "BEEF-vdW": -1.53}, {"member": "R–NH₂ → RNH₂*", "note": "Protons moved as it relaxed. In each cell the molecules have given 2 to the face, where by the equation they give none. The values are of the relaxed structure.", "rev-vdW-DF2": -1.1, "r²SCAN+rVV10": -1.08, "optB88-vdW": -1.1, "BEEF-vdW": -1.0}, {"member": "R–OH → RO* + H*", "rev-vdW-DF2": -1.14, "r²SCAN+rVV10": -1.13, "optB88-vdW": -1.14, "BEEF-vdW": -1.04}, {"member": "R–PO(OH)₂ → RPO₃H* + H*", "note": "Protons moved as it relaxed. In each cell the molecules have given 4 to the face, where by the equation they give 2. The values are of the relaxed structure.", "rev-vdW-DF2": 0.93, "r²SCAN+rVV10": 1.04, "optB88-vdW": 0.96, "BEEF-vdW": 1.12}, {"member": "R–SH → RS* + H*", "rev-vdW-DF2": -0.84, "r²SCAN+rVV10": -0.81, "optB88-vdW": -0.83, "BEEF-vdW": -0.75}, {"member": "R–SO₃H → RSO₃* + H*", "rev-vdW-DF2": -0.37, "r²SCAN+rVV10": -0.34, "optB88-vdW": -0.37, "BEEF-vdW": -0.29}], "agreement": {"margin": 0.3, "all methods": {"on_each_member's_sign": {"agree": 5, "disagree": 0, "too_close_to_tell": 1}, "on_each_pair's_order": {"agree": 12, "disagree": 0, "too_close_to_tell": 3}}, "r²SCAN+rVV10 against rev-vdW-DF2": {"on_each_member's_sign": {"agree": 6, "disagree": 0}, "on_each_pair's_order": {"agree": 12, "disagree": 0, "too_close_to_tell": 3}, "mean_difference": 0.03, "mean_absolute_difference_as_percent_of_the_mean_size": 3.7, "mean_absolute_difference_in_changes_between_members_as_percent_of_their_mean_size": 4.7}, "optB88-vdW against rev-vdW-DF2": {"on_each_member's_sign": {"agree": 6, "disagree": 0}, "on_each_pair's_order": {"agree": 12, "disagree": 0, "too_close_to_tell": 3}, "mean_difference": 0.00667, "mean_absolute_difference_as_percent_of_the_mean_size": 0.7, "mean_absolute_difference_in_changes_between_members_as_percent_of_their_mean_size": 1.2}, "BEEF-vdW against rev-vdW-DF2": {"on_each_member's_sign": {"agree": 5, "disagree": 0, "too_close_to_tell": 1}, "on_each_pair's_order": {"agree": 12, "disagree": 0, "too_close_to_tell": 3}, "mean_difference": 0.107, "mean_absolute_difference_as_percent_of_the_mean_size": 10.7, "mean_absolute_difference_in_changes_between_members_as_percent_of_their_mean_size": 4.1}}}]}